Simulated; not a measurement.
{"reaction": "NbH3Cp2 + CH3 → NbH2Cp2 + CH4", "what": "Abstraction in the gas: CH3 takes H from Nb.", "abbreviations": {"Cp": "cyclopentadienyl, C5H5"}, "about": "One reaction of two uncharged molecules in the gas. The first is a precursor for atomic layer or chemical vapour deposition, a fragment of one or the product of its earlier exchanges, and the other a co-reactant, etchant, by-product or radical that it may meet. Such reactions run where doses overlap, and are only analogues of those on a surface. The reaction was listed by rule, so the same pair may react faster in another way, and its molecules may never have been made. Each is taken as a monomer, though some, such as BH3 and many of Al's, dimerise. Formulas show which atoms are joined, and no multiple bonds.", "method": {"program": "PySCF 2.15.1, in Gaussian basis sets with density fitting. Elements beyond Kr have scalar-relativistic core potentials, and lighter ones no relativity.", "search": "The learned potential OrbMol-v2 searched each molecule's shapes, conformers and spins. It sought the path from random guesses with the bonds half made, and by drawing the free molecules together, and followed each saddle down on both sides. Isomers of one complex are taken to interconvert freely.", "structures": "The lowest few forms of each molecule and the lowest path's saddles were relaxed in ωB97X-D3(BJ), in def2-TZVP with def2-SVP on C and H. So were that path's intermediates, and the reactants' complex and the deepest one where the potential binds them by over 34 kJ/mol, in one whole spin. That functional also gave the harmonic vibrations (by finite differences), the dipoles, the Mayer bond orders and the Hirshfeld charges, whose free atoms are spherical, spin-restricted Hartree–Fock ones.", "energies": "Single points on those structures in def2-TZVPD, with no counterpoise correction. ωB97M-V is the main method, and each molecule has the spin that is lowest in it. Open shells are unrestricted, and so is a singlet saddle, pair's complex or molecule with a partly filled d shell, where ωB97X-D3(BJ) finds that lower. Those states were tested for stability only in that functional, from which the others start. The d⁰ molecules of Cr, Ru and Os were tested too, unless a doubt says otherwise, but are taken as open shells only where all four functionals prefer that by 8 kJ/mol or more, since exact exchange favours it. Other singlet molecules are restricted and untested. r²SCAN has no exact exchange, and usually puts barriers too low. Spin–orbit coupling is left out, but for the levels of free O, OH and halogen atoms, which are from separate first-order PBE0 runs in our DFT code.", "thermal_terms": "Ideal gases at 1 bar, of rigid rotors with unscaled harmonic vibrations, each in one conformer. The entropy of modes under about 100 cm⁻¹ is damped by Grimme's formula. All the methods share these terms.", "rates": "Transition-state theory from the free reactants over each saddle, with Eckart's tunnelling. That is in series with their meeting, as hard spheres 5 Å across, and with the products' parting, by detailed balance with such a meeting (or for a single product, with its falling apart at kT/h). They're forward rates, in the limit of high pressure, with any complex in a steady state. An error of 10 kJ/mol changes one eightfold at 300 °C. The shared entropies' error can be tenfold too, and isn't in the spread."}, "known_errors": ["Against measurements on small molecules, ωB97M-V missed three of our five marks. Its reaction enthalpies are off by 7 kJ/mol on average (8%) in 27 cases with no transition metal, which passed, and by 20 (24%) in 14 with one, which missed. Its 16 rates of abstraction are off threefold on average, which passed. Its 12 other rates are off twentyfold, and their changes between like cases by 106%, which missed. The worst are its only two of transition metals: Ti(NMe2)4 with NH3 is ten million times too slow, for no known reason, and Fe(CO)4 with H2, which changes spin, 20,000 times too fast. Its 20 activation energies are off by 7 kJ/mol (42%), which missed. In that order CCSD(T), which lacks that Ti case, is off by 6%, 16%, elevenfold, eightfold and 21%. Four more cases have no calculated rate. Nearly all the rates are of silanes and germanes, and none is of Mo, W, Ru, Rh or Ir, nor of an exchange between centres, a silylation, an addition to an oxo or a transfer of O.", "In 47 random cases with a rate, most of them small, a separate search from other random starts gave one over ten times higher in 1 (2%), by 300,000 times, and over ten times lower in 2.", "DFT refines only the potential's lowest saddle for a stage, unless that fails. "], "molecules": {"NbH3Cp2": {"spin": "singlet", "reacting_bonds": ["Nb–H 1.74 Å, order 0.85"], "charges_e": ["Nb +0.41"], "dipole_D": 2.47, "symmetry_number": 2}, "CH3": {"spin": "doublet", "dipole_D": 0.0, "symmetry_number": 6}, "NbH2Cp2": {"spin": "doublet", "charges_e": ["Nb +0.42"], "dipole_D": 2.42, "symmetry_number": 2}, "CH4": {"spin": "singlet", "reacting_bonds": ["C–H 1.10 Å, order 1.00"], "dipole_D": 0.0, "symmetry_number": 12}}, "reaction_enthalpy_at_298_K_kJ_mol": {"ωB97M-V": -189.9, "PW6B95-D3(BJ)": -185.8, "PBE0-D3(BJ)": -179.6, "r²SCAN-D4": -166.8, "range": "23.1 kJ/mol, 13% of their mean size", "signs": "agree"}, "of_which_zero_point_kJ_mol": 13.8, "reaction_entropy_at_298_K_J_mol_K": 0.0, "ωB97M-V_reaction_free_energy_at_1_bar_kJ_mol": {"100 °C": -189.7, "200 °C": -189.2, "300 °C": -188.4, "400 °C": -187.5}, "paths": [{"whole_spin": "doublet", "tries": 224, "path": "The lowest found. A lower one may exist.", "stages": [{"imaginary_mode_cm-1": "230i", "enthalpy_over_the_free_reactants_at_298_K_kJ_mol": {"ωB97M-V": 4.4, "PW6B95-D3(BJ)": -0.4, "PBE0-D3(BJ)": -2.4, "r²SCAN-D4": -0.8, "range": "6.8 kJ/mol, of values near zero", "signs": "differ"}, "of_which_zero_point_kJ_mol": 3.5, "entropy_at_298_K_J_mol_K": -124.6, "parting": ["Nb–H 1.76 Å, order 0.77"], "forming": ["C–H 2.00 Å, order 0.16"], "charge_on_the_first_reactants_atoms_e": 0.02, "spin_on_them": 0.17, "structure_Å": "Nb 0.00 0.00 0.00; C 0.59 0.76 2.19; H 1.45 0.36 2.73; C 0.60 1.88 1.31; H 1.47 2.48 1.06; C -0.73 2.10 0.86; H -1.05 2.91 0.20; C -1.55 1.10 1.42; H -2.62 0.98 1.26; C -0.73 0.26 2.24; H -1.07 -0.60 2.82; C 0.24 -1.49 -1.84; H 1.06 -1.37 -2.54; C -1.05 -0.89 -1.95; H -1.39 -0.25 -2.76; C -1.81 -1.29 -0.82; H -2.84 -1.00 -0.61; C -1.00 -2.15 -0.02; H -1.30 -2.64 0.91; C 0.26 -2.29 -0.66; H 1.09 -2.90 -0.31; H 1.43 0.59 -0.80; H 1.53 -0.63 0.49; H -0.15 1.20 -1.27; C -0.45 2.57 -2.70; H 0.16 3.34 -2.22; H -1.53 2.65 -2.66; H 0.01 1.98 -3.50"}], "lowest_complexes_found": [{"what": "the reactants' complex", "enthalpy_over_the_free_reactants_at_298_K_kJ_mol": {"ωB97M-V": -5.9, "PW6B95-D3(BJ)": -7.2, "PBE0-D3(BJ)": -6.2, "r²SCAN-D4": -4.6, "range": "2.6 kJ/mol, of values near zero", "signs": "agree"}, "entropy_at_298_K_J_mol_K": -91.5, "parting": ["Nb–H 1.73 Å, order 0.86"], "forming": ["C–H 3.51 Å, order 0.00"], "charge_on_the_first_reactants_atoms_e": -0.01, "spin_on_them": 0.03}]}], "rates": {"°C": [100, 200, 300, 400], "log10_rate_constant_cm3_per_molecule_and_s": {"ωB97M-V": [-13.6, -13.4, -13.2, -13.0], "PW6B95-D3(BJ)": [-12.9, -12.9, -12.8, -12.7], "PBE0-D3(BJ)": [-12.7, -12.6, -12.6, -12.5], "r²SCAN-D4": [-12.9, -12.8, -12.7, -12.7], "range": [0.9, 0.8, 0.6, 0.5]}, "ωB97M-V_log10_chance_per_collision": [-4.4, -4.2, -4.1, -3.9], "ωB97M-V_limited_at_300_°C_by": "a saddle", "ωB97M-V_tunnelling_factor_at_the_highest_saddle": [1.0, 1.0, 1.0, 1.0]}, "run_times": ["search over shapes, conformers and spins, with the learned potential OrbMol-v2, 4 runs (4 to 24 atoms): 9 to 170 s each on 4 vCPUs (AMD EPYC, Intel Xeon).", "ωB97X-D3(BJ) relaxations and vibrations, and single points in four functionals, in PySCF, 2 runs (23 to 24 atoms): 2,038 to 2,637 s each on 8 vCPUs (AMD EPYC).", "ωB97X-D3(BJ) relaxations and vibrations, and single points in four functionals, in PySCF, 2 runs (4 to 5 atoms): 15 to 17 s each on 4 vCPUs (AMD EPYC).", "search for a reaction's path, with the learned potential OrbMol-v2, 2 runs (28 atoms): 640 to 1,097 s each on 16 vCPUs (AMD EPYC, Intel Xeon).", "ωB97X-D3(BJ) saddle search and vibrations, and single points in four functionals, in PySCF (28 atoms): 4,314 s on 8 vCPUs (Intel Xeon).", "ωB97X-D3(BJ) relaxation of a complex, its vibrations, and single points in four functionals, in PySCF (28 atoms): 6,720 s on 8 vCPUs (AMD EPYC)."]}